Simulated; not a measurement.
{"property": "how strain changes a point defect's energies", "host": "wurtzite GaN", "formula": "GaN", "defect": "Ti on a site of Ga", "symbol": "Ti_Ga", "method": "Plane-wave PAW DFT, in a supercell of 300 sites with one k-point at Γ, Gaussian smearing of 0.01 eV and no symmetry, at 0 K and without vibrations, dispersion or spin–orbit coupling. Each charge starts from its own lowest site, structure and spin, which a search of many sites, rebonded shapes and random moves had found in r²SCAN and HSE06, without strain. HSE06 relaxed the atoms to 0.005 eV/Å without strain, and to 0.01 at each strain of the series. DD-r²SCAN, r²SCAN and HSEsol each moved the atoms again, without strain. Each method has its own lattice and elastic constants, and its cutoff's middle is 510 eV in HSE06, 570 eV in DD-r²SCAN, 570 eV in r²SCAN and 570 eV in HSEsol. DD-r²SCAN is a dielectric-dependent global hybrid on r²SCAN, whose 18.4% of exact exchange is the inverse of r²SCAN's optical permittivity. G₀W₀ gives only the slope of the host's gap, on r²SCAN's orbitals and lattice and among 6×6×2 k-points, and warned that its gap or screening isn't converged. Each relaxed cell was searched for lower electronic states, with an open shell's net spin held. A strained one starts from the unstrained structure and magnetic order, so another form may come lower under strain. Dipoles come from the stress less the perfect supercell's, averaged over the defect's own symmetry. Charged formation energies have Kumagai and Oba's correction, with r²SCAN's static permittivity and its slope in the strain. Their dipoles take the band edge's own slope, in place of the program's estimated offset.", "known_error": "Against measurements, and as a share of their mean size, HSE06 missed the volumes of 12 dopants in Si, Ge, GaAs and diamond by 20% on average, the pressure shifts of 16 levels in Si, Ge, GaAs and InP by 19%, and the traceless dipoles of 6 defects in Si and diamond by 26%, with every clear sign right. Most of those levels' shifts are largely the band's own. No other host was checked, and so no oxide or nitride.", "definitions": "Strain and stress are positive in tension. The conventional cell's a lies along x and its b in the plane of x and y, and tensors are listed as xx, yy, zz, yz, xz and xy. The elastic dipole is minus the formation energy's slope in the strain, with the atoms' chemical potentials fixed. The relaxation volume is that energy's slope in the pressure, where 1 Å³ is 6.24 meV/GPa. It's the crystal's change of volume at a fixed number of sites. An atom's listed neighbours are only its nearest, and may leave out bonds that are over about a tenth longer. A charged defect's values depend on where its electrons go, and have the Fermi level tied to the valence band's top unless they name the conduction band. Where a strain splits either edge, dipoles and slopes take its mean, while the series takes the highest valence state and the lowest conduction one. Under biaxial strain the crystal is a film on the named plane with a free face, and under uniaxial stress a bar along the named direction with free sides, both by linear elasticity. Slopes are for the printed orientation under each equivalent plane or direction. The series takes at each sign the one that lowers the energy most, as if the defect could turn. Each charge is oriented and turned by itself, so the difference of two charges' printed slopes needn't be a level's. The values hold only for the printed form and its copies under the host's symmetry. Any form on an unlike site or along an unlike bond (basal instead of along c, or the reverse) wasn't strained, though it can lie close in energy and have slopes of the other sign.", "notes": ["r²SCAN has no value for the charge 0, since a carrier spread over the supercell."], "host_crystal": {"space_group": "P6_3mc", "a_b_c_Å": {"HSE06": [3.185, 3.185, 5.178], "DD-r²SCAN": [3.171, 3.171, 5.157], "r²SCAN": [3.184, 3.184, 5.184], "HSEsol": [3.162, 3.162, 5.143]}, "volume_per_atom_Å3": {"HSE06": 11.37, "DD-r²SCAN": 11.23, "r²SCAN": 11.38, "HSEsol": 11.13}, "bulk_modulus_GPa": {"HSE06": 199, "DD-r²SCAN": 209, "r²SCAN": 196, "HSEsol": 210}, "elastic_constants_in_HSE06_GPa": {"C11": 368, "C12": 134, "C13": 96, "C33": 402, "C44": 101, "C66": 117}, "band_gap_eV": {"HSE06": 3.22, "DD-r²SCAN": 3.81, "r²SCAN": 2.37, "HSEsol": 3.33}, "gap_under_pressure_meV_per_GPa": {"HSE06": 38.6, "DD-r²SCAN": 37.6, "r²SCAN": 35.7, "HSEsol": 36.7, "G₀W₀": 46.2}, "dipole_to_add_per_unit_charge_for_the_conduction_band_in_HSE06_eV": [5.9, 5.9, 11.2, 0.0, 0.0, 0.0]}, "states": [{"charge": 1, "net_spin_μB": 0, "structure_in_HSE06": {"point_group_within_0.1_Å": "3m", "in_words": "One Ti has 4 N at 1.92 Å, and lies on a site of Ga, which in the perfect crystal has 4 neighbours at a mean 1.95 Å.", "nearest_atoms_Å": ["Ti 0.00 0.00 0.00", "N 0.00 0.00 1.92", "N 1.58 -0.91 -0.60", "N 0.00 1.82 -0.60", "N -1.58 -0.91 -0.60"]}, "Bader_charges_and_volumes_in_HSE06": "Ti +2.12 e and 8.2 Å³; the perfect host's Ga +1.69 e and 9.1 Å³; the perfect host's N -1.69 e and 13.7 Å³", "elastic_dipole_eV": {"HSE06": [3.6, 3.6, -1.0, 0.0, 0.0, 0.0], "DD-r²SCAN": [4.1, 4.1, -0.7, 0.0, 0.0, 0.0], "r²SCAN": [4.2, 4.2, -0.6, 0.0, 0.0, 0.0], "HSEsol": [3.9, 3.9, -1.0, 0.0, 0.0, 0.0]}, "relaxation_volume_Å3": {"HSE06": 1.7, "DD-r²SCAN": 1.9, "r²SCAN": 2.1, "HSEsol": 1.7}, "relaxation_volume_with_the_Fermi_level_at_the_conduction_band_Å3": {"HSE06": 7.9, "DD-r²SCAN": 7.9, "r²SCAN": 7.9, "HSEsol": 7.6}, "slopes_of_the_formation_energy": {"meV_per_%_of_biaxial_strain": {"(0 0 1)": {"HSE06": -77, "DD-r²SCAN": -86, "r²SCAN": -88, "HSEsol": -83}}, "meV_per_%_of_strain_under_uniaxial_stress": {"[1 0 0], [1 1 0], [0 1 0]": {"HSE06": -26, "DD-r²SCAN": -29, "r²SCAN": -30, "HSEsol": -28}}}}, {"charge": 0, "net_spin_μB": 1, "structure_in_HSE06": {"point_group_within_0.04_Å": "m", "in_words": "One Ti has 4 N at 1.99 to 2.04 Å, and lies on a site of Ga, which in the perfect crystal has 4 neighbours at a mean 1.95 Å. The largest moments, in μB, are 0.84 on Ti.", "nearest_atoms_Å": ["Ti 0.00 0.00 0.00", "N 1.65 -0.95 -0.57", "N -0.04 1.91 -0.60", "N -1.68 -0.93 -0.60", "N -0.01 0.00 2.04"]}, "Bader_charges_and_volumes_in_HSE06": "Ti +1.85 e and 9.3 Å³", "elastic_dipole_eV": {"HSE06": [5.6, 4.7, 2.6, -0.3, 0.5, -0.8], "DD-r²SCAN": [6.1, 5.1, 2.9, -0.3, 0.5, -0.8], "HSEsol": [5.8, 4.8, 2.6, -0.3, 0.5, -0.8]}, "relaxation_volume_Å3": {"HSE06": 3.4, "DD-r²SCAN": 3.6, "HSEsol": 3.3}, "slopes_of_the_formation_energy": {"meV_per_%_of_biaxial_strain": {"(0 0 1)": {"HSE06": -90, "DD-r²SCAN": -99, "HSEsol": -93}}, "meV_per_%_of_strain_under_uniaxial_stress": {"[1 0 0], [0 1 0]": {"HSE06": -37, "DD-r²SCAN": -40, "HSEsol": -37}, "[1 1 0]": {"HSE06": -18, "DD-r²SCAN": -20, "HSEsol": -19}}}}], "levels": [{"transition": "(+1/0)", "above_the_valence_band_eV": {"HSE06": 2.96, "DD-r²SCAN": 3.17, "HSEsol": 3.03}, "growth_of_its_distance_from_the_valence_band_meV_per_GPa": {"HSE06": 11, "DD-r²SCAN": 11, "HSEsol": 10}, "growth_of_its_distance_from_the_conduction_band_meV_per_GPa": {"HSE06": 28, "DD-r²SCAN": 27, "HSEsol": 27}}], "agreement_of_the_methods": "Each of the defect's volumes and slopes has 3 to 4 methods. Of the 10 that aren't close to zero, they agree on every sign, and their range is a median 9% of the largest size. They agree on the order of the charges' volumes.", "series_in_HSE06": {"hydrostatic_pressure": {"volume_change_%": [-1.5, 0.0, 1.5], "pressure_GPa": [3.09, 0.0, -2.88], "band_gap_eV": [3.341, 3.225, 3.11], "charge_+1": {"change_in_formation_energy_meV": [32, 0, -30], "the_same_at_the_conduction_band_meV": [148, 0, -145], "mean_distance_from_Ti_to_its_4_nearest_N_Å": [1.912, 1.92, 1.927]}, "charge_0": {"change_in_formation_energy_meV": [65, 0, -63], "mean_distance_from_Ti_to_its_4_nearest_N_Å": [2.0, 2.009, 2.018]}, "(+1/0)_above_the_valence_band_eV": [2.993, 2.96, 2.927]}, "biaxial_strain_on_(0 0 1)": {"strain_%": [-2.0, -1.0, 0.0, 1.0, 2.0], "stress_GPa": [-9.77, -4.71, 0.0, 4.37, 8.4], "volume_change_per_unit_strain": 1.52, "band_gap_eV": [3.321, 3.282, 3.225, 3.094, 2.944], "rise_of_the_valence_top_beyond_its_mean_slope_meV": [15, 4, 0, 62, 137], "charge_+1": {"change_in_formation_energy_meV": [156, 78, 0, -18, -28], "the_same_at_the_conduction_band_meV": [252, 135, 0, -149, -309], "mean_distance_from_Ti_to_its_4_nearest_N_Å": [1.904, 1.912, 1.92, 1.927, 1.935]}, "charge_0": {"change_in_formation_energy_meV": [169, 87, 0, -92, -187], "mean_distance_from_Ti_to_its_4_nearest_N_Å": [1.989, 1.999, 2.009, 2.02, 2.031]}, "(+1/0)_above_the_valence_band_eV": [2.972, 2.969, 2.96, 2.886, 2.801]}, "uniaxial_stress_along_[1 0 0]_unless_another_is_named": {"strain_%": [-1.0, 0.0, 1.0], "stress_GPa": [-3.15, 0.0, 3.02], "volume_change_per_unit_strain": 0.52, "band_gap_eV": [3.206, 3.225, 3.166], "rise_of_the_valence_top_beyond_its_mean_slope_meV": [39, 0, 36], "charge_+1": {"change_in_formation_energy_meV": [63, 0, 8], "the_same_at_the_conduction_band_meV": [44, 0, -51], "mean_distance_from_Ti_to_its_4_nearest_N_Å": [1.917, 1.92, 1.922]}, "charge_0": {"direction": ["[1 1 0]", null, "[1 0 0]"], "change_in_formation_energy_meV": [17, 0, -40], "mean_distance_from_Ti_to_its_4_nearest_N_Å": [2.006, 2.009, 2.013]}, "(+1/0)_above_the_valence_band_eV": [2.913, 2.96, 2.912]}}, "run_times": ["HSE06 relaxation and search for lower states of the perfect supercell, in the DFT code (300 atoms): 44 s on one H100.", "HSE06 relaxation and search for lower states, in the DFT code, 2 runs (300 atoms): 50 to 88 s each on one H200.", "HSE06 relaxations and searches for lower states under strain of the perfect supercell, in the DFT code, 4 runs (300 atoms): 83 to 145 s each on one H200.", "HSE06 relaxations and searches for lower states under strain, in the DFT code, 2 runs (300 atoms): 313 to 634 s each on one H200.", "DD-r²SCAN relaxation and search for lower states of the perfect supercell, in the DFT code (300 atoms): 58 s on one H200.", "DD-r²SCAN relaxation and search for lower states, in the DFT code, 2 runs (300 atoms): 76 to 162 s each on one H200.", "r²SCAN relaxation and search for lower states of the perfect supercell, in the DFT code (300 atoms): 103 s on 32 vCPUs (AMD EPYC).", "r²SCAN relaxation and search for lower states, in the DFT code, 2 runs (300 atoms): 145 to 332 s each on 32 vCPUs (AMD EPYC).", "HSEsol relaxation and search for lower states of the perfect supercell, in the DFT code (300 atoms): 53 s on one H200.", "HSEsol relaxation and search for lower states, in the DFT code, 2 runs (300 atoms): 78 to 135 s each on one H200."]}